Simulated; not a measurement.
{"material": "P-6m2 InSe(0001) on P-3m1 La₂O₂S(0001)", "family": "junctions of semiconductors and insulators", "design": {"substrate": "La2O2S", "film": "InSe P-6m2", "fit": 1}, "method": "One abrupt interface between two stoichiometric slabs in vacuum, at 0 K, with the film strained to the substrate. Indices are on the axes of each space group's standard setting. Each crystal was relaxed beforehand in r²SCAN+rVV10 in VASP. The learned potential PET-MAD ranked its faces and endings, and with D3 chose the arrangement, and but for magnetic metals and some other magnets set the film's thinning and inner displacements and each slab's far face, which DFT holds as they are. r²SCAN+rVV10 in our DFT code (PAW, 480 eV, dipole correction) relaxed up to 6 Å on each side of the interface, and the same atoms of each slab alone, for up to three pairs of endings. The values are those of the pair with the highest work of separation less the cost of its two cuts, which is the potential's less what the bare slabs gain in DFT. Band edges are those of the unstrained bulk crystals in HSE06, plus any spin–orbit shift from r²SCAN in VASP, lined up by the atoms' potentials in each slab's middle, and followed to the interface along any field there.", "check_against_measurements": {"summary": "The valence offsets were compared with published measurements on 103 pairs, whatever face was measured, and the conduction offsets on 40, many of them derived from measured gaps. They were 0.91 and 0.93 eV off (root mean square). Half of the valence offsets were within 0.38 eV, but 19 missed by over 1 eV, and the worst by 3.9 eV. Sorted afterwards, those with a face that is said to be made neutral by a partly filled plane, or with a warning of a field, did no better than predicting no change, and those with a gap of over 6 eV were about 1.2 eV off. The work and the dipole are unchecked. About a fifth of the library was added after this comparison: most of its magnets, ordered alloys and semimetals, every crystal of over 24 atoms, and those with Pr, Nd or a noble gas.", "properties": {"valence offset": {"bar": "missed, with a mean error in a change of 0.92 eV, against a bar of 0.35 and 1.76 for predicting no change", "least_change_taken_as_resolved": "0.95 eV"}, "conduction offset": {"bar": "missed, with a mean error in a change of 0.70 eV, against a bar of 0.35 and 1.42 for predicting no change", "least_change_taken_as_resolved": "0.95 eV"}}}, "warnings": ["Nothing tests how far the two crystals would react in time, or whether this interface could be grown. Other faces, endings or oxygen contents can give very different values."], "substrate": {"formula": "La2O2S", "space_group": "P-3m1", "lattice_lengths_A": [4.042, 4.042, 6.931], "face": "(0001)", "cells_in_the_ending": 1, "outer_planes_before_relaxing": "O, La at 0.6 Å, S at 2.6 Å", "on_the_relaxed_bare_face": "each element's outermost atom lies at a depth of 0.0 Å for O, 0.6 Å for La and 2.5 Å for S", "hse06_gap_eV": 4.08, "r2scan_rvv10_gap_without_spin_orbit_coupling_eV": 3.34, "spin_orbit_coupling_included": true, "bare_ionisation_energy_eV": 5.58, "bare_electron_affinity_eV": 1.5}, "film": {"formula": "InSe", "space_group": "P-6m2", "lattice_lengths_A": [4.026, 4.026, 16.891], "face": "(0001)", "cells_in_the_ending": 1, "outer_planes_before_relaxing": "Se, In at 1.3 Å", "on_the_relaxed_bare_face": "each element's outermost atom lies at a depth of 0.0 Å for Se and 1.3 Å for In", "note": "The lattice lengths are the unstrained crystal's, and the bare levels the strained film's.", "hse06_gap_eV": 1.1, "r2scan_rvv10_gap_without_spin_orbit_coupling_eV": 0.79, "spin_orbit_coupling_included": true, "bare_ionisation_energy_eV": 5.66, "bare_electron_affinity_eV": 4.56}, "fit": "1 cell of InSe(0001) on 1 of La₂O₂S(0001), with [11-20] along [11-20], in 14.2 Å² and 31 atoms; the film is strained by +0.4% and +0.4% in the plane and −0.1% along its normal", "values": {"valence_offset_eV": -0.18, "conduction_offset_eV": -3.16, "work_of_separation_J_per_m2": 0.41, "shortest_distance_across_A": 3.38, "interface_dipole_eV": -0.1, "alignment": "staggered (type II), with the lower conduction edge in InSe and the higher valence edge in La₂O₂S"}, "standard_errors": {}, "definitions": {"valence_offset_eV": "The film's valence edge less the substrate's.", "conduction_offset_eV": "The film's conduction edge less the substrate's.", "work_of_separation_J_per_m2": "The energy to part the interface into two relaxed slabs, with the film still strained.", "shortest_distance_across_A": "The shortest distance between an atom of the substrate and one of the film.", "interface_dipole_eV": "How far joining raises the film's levels against the substrate's, from where a common vacuum level puts them."}, "search": ["the learned potential PET-MAD, with D3's dispersion, relaxed 32 placings, and has a work of separation of 0.55 J/m² for this one", "La₂O₂S ends, before relaxing and in one cell of its face, in O, La at 0.6 Å, S at 2.6 Å", "InSe ends, before relaxing and in one cell of its face, in Se, In at 1.3 Å"], "other_endings": [], "bonding": "shortest distance across 3.38 Å (Se–La, the film's atom first); contacts within 1.17 times their covalent radii and 0.7 Å of both atoms' shortest: Se–La 7.1 per nm² at 3.38 Å", "structure": {"cell_A": [[4.042, 0.0, 0.0], [-2.021, 3.501, 0.0], [0.0, 0.0, 67.2]], "symbols": "O La S La O O La S La O O La S La O Se In In Se Se In In Se Se In In Se Se In In Se", "substrate_atoms": 15, "positions_from_the_learned_potential_A": [[-0.01, 2.33, 7.42], [2.02, 1.16, 7.99], [4.04, 0.0, 9.96], [-0.01, 2.33, 11.92], [2.02, 1.17, 12.55], [-0.0, 2.33, 14.33], [2.02, 1.17, 14.96], [0.0, 0.0, 16.91], [-0.0, 2.33, 18.85], [2.02, 1.17, 19.48], [-0.0, 2.33, 21.26], [2.01, 1.17, 21.92], [2.02, 3.5, 23.83], [0.0, 2.33, 25.84], [2.02, 1.16, 26.35], [2.02, 1.14, 59.78], [2.02, 3.48, 58.51], [2.01, 3.47, 55.72], [2.01, 1.14, 54.46], [-0.0, 2.32, 51.34], [2.02, 1.15, 50.08], [2.02, 1.14, 47.28], [-0.01, 2.31, 46.02], [2.02, 1.14, 42.9], [2.02, 3.47, 41.64], [2.01, 3.47, 38.85], [2.01, 1.14, 37.59], [-0.0, 2.32, 34.47], [2.02, 1.15, 33.22], [2.03, 1.16, 30.42], [0.0, 2.32, 29.16]], "relaxed_positions_A": [[-0.01, 2.33, 7.42], [2.02, 1.16, 7.99], [4.04, 0.0, 9.96], [-0.01, 2.33, 11.92], [2.02, 1.17, 12.55], [0.0, 2.33, 14.33], [2.02, 1.17, 14.96], [0.0, 0.0, 16.91], [0.0, 2.33, 18.85], [2.02, 1.17, 19.48], [0.0, 2.33, 21.26], [2.02, 1.17, 21.9], [2.02, 3.5, 23.84], [0.0, 2.33, 25.79], [2.02, 1.16, 26.37], [2.02, 1.15, 59.75], [2.02, 3.48, 58.49], [2.02, 3.48, 55.69], [2.01, 1.14, 54.43], [0.0, 2.32, 51.31], [2.02, 1.15, 50.05], [2.02, 1.15, 47.26], [-0.0, 2.32, 46.0], [2.02, 1.15, 42.87], [2.02, 3.48, 41.61], [2.02, 3.48, 38.82], [2.01, 1.14, 37.56], [0.0, 2.32, 34.44], [2.02, 1.15, 33.18], [2.02, 1.16, 30.4], [0.0, 2.32, 29.17]], "largest_force_eV_per_A": 0.01}, "run_times": ["structure search with the learned potential PET-MAD and D3 (31 atoms): 74 s on 16 vCPUs (Intel Xeon).", "r²SCAN+rVV10 potentials and edges of a bulk crystal in our DFT code, 2 runs (5 to 8 atoms): 5 to 7 s each on 16 vCPUs (AMD EPYC).", "HSE06 band edges of a bulk crystal in our DFT code, 2 runs (5 to 8 atoms): 8 to 10 s each on 16 vCPUs (AMD EPYC).", "r²SCAN+rVV10 relaxation of a slab in our DFT code, 3 runs (15 to 31 atoms): 23 to 322 s each on 16 vCPUs (AMD EPYC, Intel Xeon).", "r²SCAN+rVV10 single point of a slab in our DFT code, 3 runs (15 to 31 atoms): 11 to 76 s each on 16 vCPUs (AMD EPYC, Intel Xeon)."]}